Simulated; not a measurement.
{"property": "segregation of a dopant, solute or vacancy to a planar fault", "host": "NiAl", "host_structure": "B2", "fault": "antiphase boundary on (1 1 2), with a shift of 1/2[1 1 -1]", "guest": "Fe on a site of Al", "series": ["Guests on sites of Al at the antiphase boundary on (1 1 2), with a shift of 1/2[1 1 -1] in B2 NiAl"], "definition": "A segregation energy is that of the cell with the guest at a site, less that with it at the reference, 12.3 Å from the fault's middle. A negative one means that the fault binds the guest.", "method": "r²SCAN, with plane waves and PAW, in a fixed periodic cell of 168 sites, in which the faults lie 25 Å apart and the guest 8.1 Å from its images. The learned potential PET-MAD, which knows no charge, relaxed 15 starts, with the guest or its neighbours pushed off each site. r²SCAN relaxed every atom, from each ideal site, keeping each start's symmetry. The plane waves faded out smoothly about a cutoff of 510 eV, with Gaussian smearing of 0.2 eV, and energies are taken to zero width. It was relaxed on 3×3×1 k-points, and its energy is on 9×7×2. The DFT code's search for lower electronic states ran on each final structure, on the coarser mesh, and included magnetic ones. PBEsol and RPBE repeated the main sites as single points on r²SCAN's structures, at 390 and 390 eV. The structures were scaled by 0.999 for PBEsol and 1.018 for RPBE, which brings the pure host to that functional's own volume. There is no spin–orbit coupling, and no vibration or temperature. Neighbours are listed out to 3.03 Å, or to 1.22 times the nearest one's distance if that is more.", "known_errors": "These segregation energies haven't been checked against measurements. Wider or longer cells, or denser k-meshes, moved the energies of ten substitutional solutes in nonmagnetic elemental metals by 0.005 eV (5%) on average, and at most by 0.02. Larger cells weren't tried in compounds. A search with three times the starts and no symmetry changed one of 13 cases drawn at random, none of them an interstitial, by over 0.01 eV. That was Ni in TiN, by 0.06, which can leave its site in several directions. A metal's expansion is an estimate, corrected by the finer mesh's stress and a guessed stiffness, and can differ by 0.05 Å from its relaxed structure's.", "doubts": ["Some of these results are doubtful; see the notes after them."], "segregation_energy_on_the_site_nearest_the_fault's_middle_eV": {"r2SCAN": -0.301, "PBEsol": -0.389, "RPBE": -0.326}, "agreement": "The methods agree on the sign. They span 0.088, or 26% of their mean size.", "sites": [{"height_ang": -0.64, "segregation_energy_eV": {"r2SCAN": -0.301, "PBEsol": -0.389, "RPBE": -0.326}, "r2SCAN": {"without_the_guest": {"neighbours_ang": "2 Ni at 2.422, 1 Ni at 2.462, 1 Ni at 2.471, 1 Ni at 2.496, 1 Al at 2.655, 2 Al at 2.712, 2 Ni at 2.738, 1 Al at 2.740, 2 Al at 3.000", "bader_charge_e": 1.58}, "neighbours_ang": "2 Ni at 2.428, 1 Ni at 2.437, 1 Ni at 2.502, 1 Ni at 2.533, 1 Al at 2.539, 2 Al at 2.568, 1 Al at 2.789, 2 Ni at 2.838, 2 Al at 2.969, 1 Ni at 3.002", "move_off_the_site_ang": 0.12, "bader_charge_e": -0.13, "moment_muB": 2.82, "segregation_on_the_coarser_mesh_eV": -0.297}}, {"height_ang": -1.78, "segregation_energy_eV": {"r2SCAN": -0.138, "PBEsol": -0.154, "RPBE": -0.139}, "r2SCAN": {"without_the_guest": {"neighbours_ang": "1 Ni at 2.448, 3 Ni at 2.457, 2 Ni at 2.483, 1 Ni at 2.513, 1 Al at 2.655, 2 Al at 2.797, 1 Al at 2.883, 1 Ni at 2.982, 2 Al at 3.000", "bader_charge_e": 1.8}, "neighbours_ang": "2 Ni at 2.439, 1 Ni at 2.468, 2 Ni at 2.482, 2 Ni at 2.497, 1 Al at 2.534, 2 Al at 2.828, 1 Al at 2.887, 2 Al at 2.925, 1 Ni at 3.014", "move_off_the_site_ang": 0.08, "bader_charge_e": 0.19, "moment_muB": 2.95, "segregation_on_the_coarser_mesh_eV": -0.139}}, {"height_ang": -2.92, "segregation_energy_eV": {"r2SCAN": -0.06}, "r2SCAN": {"without_the_guest": {"neighbours_ang": "1 Ni at 2.468, 4 Ni at 2.478, 2 Ni at 2.495, 1 Ni at 2.602, 1 Al at 2.740, 2 Al at 2.797, 1 Al at 2.849, 2 Al at 2.888", "bader_charge_e": 1.93}, "neighbours_ang": "2 Ni at 2.469, 1 Ni at 2.473, 2 Ni at 2.481, 1 Ni at 2.487, 1 Ni at 2.496, 1 Ni at 2.585, 1 Al at 2.690, 2 Al at 2.768, 1 Al at 2.843, 2 Al at 2.895", "move_off_the_site_ang": 0.02, "bader_charge_e": 0.35, "moment_muB": 2.97, "segregation_on_the_coarser_mesh_eV": -0.055}}, {"height_ang": -11.12, "segregation_energy_eV": {"r2SCAN": 0.002}, "r2SCAN": {"without_the_guest": {"neighbours_ang": "8 Ni at 2.481, 6 Al at 2.863", "bader_charge_e": 1.94}, "neighbours_ang": "4 Ni at 2.472, 4 Ni at 2.477, 2 Al at 2.848, 4 Al at 2.853", "move_off_the_site_ang": 0.0, "bader_charge_e": 0.39, "moment_muB": 3.01, "segregation_on_the_coarser_mesh_eV": 0.0}}, {"height_ang": -12.29, "role": "the reference", "stands_at_eV": 0.0, "r2SCAN": {"without_the_guest": {"neighbours_ang": "8 Ni at 2.481, 6 Al at 2.863", "bader_charge_e": 1.94}, "neighbours_ang": "6 Ni at 2.473, 2 Ni at 2.478, 2 Al at 2.848, 4 Al at 2.853", "move_off_the_site_ang": 0.0, "bader_charge_e": 0.39, "moment_muB": 3.01}}], "relaxation_volume_at_the_reference_from_the_cell's_pressure_r2SCAN_ang3": -0.5, "clean_fault_r2SCAN": {"energy_mJ_per_m2": 826, "expansion_along_the_normal_ang": 0.14, "volume_for_each_site_ang3": 11.81}, "perfect_crystal_r2SCAN": {"space_group": "Pm-3m (221)", "unstrained_cell_to_which_the_indices_refer": {"a_ang": 2.864, "b_ang": 2.864, "c_ang": 2.864, "alpha": 90.0, "beta": 90.0, "gamma": 90.0}, "bulk_modulus_at_fixed_shape_and_sites_GPa": 176}, "structures_r2SCAN": {"about": "The atoms are those nearest the guest, in Å from it, with z along the fault's normal.", "cell_ang": [[8.1, 0.0, 0.0], [0.0, 9.921, 0.0], [-2.025, -2.5, 24.695]], "at_a_height_of_-0.64_ang": ["Fe 0.000 0.000 0.000", "Ni 1.997 -0.671 -1.206", "Ni -1.997 -0.673 -1.206", "Ni 0.003 2.436 0.033", "Ni 0.001 0.910 -2.330", "Ni 0.001 -2.532 0.067", "Al 0.001 -0.866 2.386", "Al -1.984 0.983 1.299", "Al 1.986 0.984 1.299", "Al 0.001 -1.565 -2.308", "Ni -2.081 -1.495 1.218", "Ni 2.084 -1.495 1.218", "Al -2.016 1.812 -1.207", "Al 2.019 1.812 -1.208", "Ni 0.001 1.662 2.499", "Al 2.020 -3.138 -1.204", "Al -2.018 -3.139 -1.204", "Al 4.051 -0.114 -0.054", "Al -2.027 0.099 -3.520", "Al 2.029 0.099 -3.520", "Ni -2.015 0.043 3.583", "Ni 2.017 0.043 3.583", "Al 0.001 3.380 -2.360", "Ni 0.001 -3.326 2.480", "Ni -2.034 3.500 1.209", "Ni 2.037 3.501 1.210"], "at_the_reference": ["Fe 0.000 0.000 0.000", "Ni -2.017 0.823 1.169", "Ni 2.017 -0.823 -1.169", "Ni -0.001 0.831 -2.330", "Ni -2.018 -0.825 -1.169", "Ni 2.018 0.825 1.169", "Ni 0.001 -0.831 2.330", "Ni 0.000 2.478 -0.003", "Ni 0.000 -2.478 0.003", "Al 0.000 -1.643 -2.327", "Al 0.000 1.643 2.327", "Al -2.018 -1.648 1.163", "Al -2.018 1.647 -1.163", "Al 2.018 -1.647 1.163", "Al 2.018 1.648 -1.163", "Al -2.026 -0.005 3.507", "Al -2.027 0.005 -3.507", "Al -2.026 3.307 1.168", "Al 2.027 -0.005 3.507", "Al 2.026 0.005 -3.507", "Al 4.050 0.000 0.000", "Al 2.027 -3.307 -1.168", "Al -2.027 -3.307 -1.167", "Al 2.027 3.307 1.167", "Al 0.000 3.312 -2.339", "Al 0.000 -3.312 2.339"]}, "notes_on_the_results": {"doubts": ["r²SCAN gave the host's atoms moments of up to 0.23 μB, though it isn't a magnet. It tends to overstate metals' magnetism."]}, "run_times": ["r²SCAN relaxation of the perfect crystal, in the DFT code (2 atoms): 16 s on 8 vCPUs (AMD EPYC).", "a search of a boundary's structures on the learned potential PET-MAD (42 atoms): 54 s on 16 vCPUs (AMD EPYC).", "r²SCAN relaxation of a fault, with single points of it and of the perfect crystal, in the DFT code (42 atoms): 952 s on 16 vCPUs (AMD EPYC).", "a search of a guest's sites and forms on the learned potential PET-MAD (168 atoms): 48 s on 16 vCPUs (Intel Xeon).", "r²SCAN runs of the wide cell without a guest, in the DFT code, 2 runs (168 atoms): 395 to 805 s each on 16 vCPUs (AMD EPYC, Intel Xeon 6975P-C).", "r²SCAN relaxation and single point of a guest at one site, in the DFT code (168 atoms): 1,143 s on 32 vCPUs (AMD EPYC).", "r²SCAN relaxation and single point of a guest at one site, in the DFT code, 4 runs (168 atoms): 72 to 94 s each on one H100.", "PBEsol search for the perfect crystal's volume, in the DFT code (2 atoms): 5 s on 8 vCPUs (AMD EPYC).", "PBEsol single points on r²SCAN's structures, in the DFT code, 3 runs (168 atoms): 37 to 39 s each on one H100.", "RPBE search for the perfect crystal's volume, in the DFT code (2 atoms): 7 s on 8 vCPUs (AMD EPYC).", "RPBE single points on r²SCAN's structures, in the DFT code, 3 runs (168 atoms): 31 to 41 s each on one H100."]}